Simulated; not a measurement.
{"solid": "Co3B", "about": "A crystal that was tested as a rival to conductors in their atomic layer deposition. It may be unstable, or no solid at these temperatures. It was relaxed from a database's structure, with no shaking. No other forms were searched, so this needn't be the lowest or the usual one.", "method": "Plane-wave PAW DFT, with no Hubbard U or spin–orbit coupling. rev-vdW-DF2 made the structures, and the other functionals are single points on those. Each energy had a search for lower electronic states, and is extrapolated to no smearing. optB88-vdW is close kin to rev-vdW-DF2, so their agreement shows little, and RPBE has no dispersion, which leaves layered and molecular crystals strained or unbound. Every functional's thermal terms come from rev-vdW-DF2's harmonic phonons (by phonopy), at a fixed volume, with no electronic, magnetic or configurational entropy. Melting, sublimation and other changes of phase are ignored.", "lab_check": "This sort of solid hasn't been checked against measurements here.", "formation_in_eV_an_atom": {"from": "solid Co and α-boron", "static_energy": {"rev-vdW-DF2": -0.182, "r²SCAN+rVV10": -0.137, "optB88-vdW": -0.158, "RPBE": -0.168}, "agreement_on_that": "The methods agree on the sign, and range over 0.04 eV an atom, or 28% of their mean.", "enthalpy_at_298_K": {"rev-vdW-DF2": -0.189, "r²SCAN+rVV10": -0.144, "optB88-vdW": -0.165, "RPBE": -0.175}, "free_energy_at_200_°C": {"rev-vdW-DF2": -0.193, "r²SCAN+rVV10": -0.149, "optB88-vdW": -0.17, "RPBE": -0.179}, "free_energy_at_300_°C": {"rev-vdW-DF2": -0.195, "r²SCAN+rVV10": -0.15, "optB88-vdW": -0.171, "RPBE": -0.181}, "free_energy_at_400_°C": {"rev-vdW-DF2": -0.196, "r²SCAN+rVV10": -0.151, "optB88-vdW": -0.172, "RPBE": -0.182}}, "in_rev-vdW-DF2": {"space_group": "Pnma (62)", "volume_in_Å³_an_atom": 9.23, "shortest_distances_in_Å": {"B–B": 3.044, "B–Co": 2.013, "Co–Co": 2.42}, "structure": {"cell": {"a_Å": 5.115, "b_Å": 6.585, "c_Å": 4.385, "alpha": 90.0, "beta": 90.0, "gamma": 90.0}, "fractional_positions": "Co 0.8151 0.9408 0.6504; Co 0.6849 0.0592 0.1504; Co 0.3151 0.5592 0.8496; Co 0.1849 0.4408 0.3496; Co 0.0240 0.2500 0.8663; Co 0.4760 0.7500 0.3663; Co 0.5240 0.2500 0.6337; Co 0.9760 0.7500 0.1337; Co 0.8151 0.5592 0.6504; Co 0.6849 0.4408 0.1504; Co 0.3151 0.9408 0.8496; Co 0.1849 0.0592 0.3496; B 0.1199 0.7500 0.5617; B 0.3801 0.2500 0.0617; B 0.6199 0.7500 0.9383; B 0.8801 0.2500 0.4383"}, "phonons": {"atoms_in_the_supercell": 64, "highest_in_cm⁻¹_with_no_LO–TO_splitting": 625, "zero_point_energy_in_eV_an_atom": 0.053, "entropy_at_298_K_in_J/K_a_mole_of_formula_units": 90.2}}, "moments_in_μB": {"rev-vdW-DF2": {"largest_on_an_atom": 1.19, "net_a_formula_unit": 3.44}, "r²SCAN+rVV10": {"largest_on_an_atom": 1.45, "net_a_formula_unit": 4.26}, "optB88-vdW": {"largest_on_an_atom": 1.18, "net_a_formula_unit": 3.4}, "RPBE": {"largest_on_an_atom": 1.23, "net_a_formula_unit": 3.57}}, "doubts": ["Only collinear magnetic orders that fit this cell were searched.", "Some of these results are doubtful; see the notes after them."], "notes_on_the_results": {"doubts": ["In optB88-vdW the search couldn't confirm that its electronic state is the lowest."]}, "run_times": ["rev-vdW-DF2 relaxation of a crystal (16 atoms): 14 s on 16 vCPUs (AMD EPYC).", "rev-vdW-DF2 single point, with a search for lower electronic states (16 atoms): 38 s on 16 vCPUs (AMD EPYC).", "r²SCAN+rVV10 single point, with a search for lower electronic states (16 atoms): 53 s on 16 vCPUs (AMD EPYC).", "optB88-vdW single point, with a search for lower electronic states (16 atoms): 49 s on 16 vCPUs (AMD EPYC).", "RPBE single point, with a search for lower electronic states (16 atoms): 47 s on 16 vCPUs (AMD EPYC).", "rev-vdW-DF2 forces for phonopy's finite displacements, in the DFT code (64 atoms): 454 s on 16 vCPUs (AMD EPYC)."]}